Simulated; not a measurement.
{"material": "amorphous Si₅₉Al₂₁Ta₂₀ oxide", "family": "silicate, aluminate and oxynitride glasses", "design": {"Al": 21, "Mg": 0, "Sr": 0, "La": 0, "Y": 0, "Sc": 0, "Ta": 20, "Ti": 0, "nitrogen": 0}, "nominal_atomic_percent": {"Si": 19.7, "Al": 7.01, "Ta": 6.68, "O": 66.61}, "method": "One small cell of this glass, which a learned potential quenched from the melt. r²SCAN in the DFT code relaxed the atoms without spin, in a cell whose volume the potential had set, and HSE06 was run on the result. A gap lies between a cell's highest filled and lowest empty levels at Γ, so tail and defect states count. The formation energy is from the elements' crystals and O₂ and N₂ molecules, with no correction. The quench is many orders of magnitude faster than any real melt's, and the glass has no hydrogen or pores, so a deposited film may be denser or lighter. This composition may crystallise or unmix when it is really melted.", "check_against_measurements": "None of these values has been checked against measurements.", "atoms_in_the_cell": {"Al": 6, "O": 54, "Si": 15, "Ta": 6}, "shows_crystalline_order": false, "formation_energy_ev_per_atom": -2.938, "r2scan_gap_ev": 3.214, "hse06_gap_ev": 4.395, "relaxation": {"converged": true, "steps": 10, "energy_change_ev": -0.254, "largest_force_left_ev_per_angstrom": 0.02}, "structure_from_the_learned_potential": {"cubic_cell_side_angstrom": 10.722, "positions_angstrom": {"Al": [[3.981, 6.692, 3.826], [8.143, 9.799, 7.517], [3.762, 3.552, 3.194], [3.421, 1.353, 1.708], [2.887, 5.362, 1.002], [6.112, 3.0, 0.991]], "O": [[8.244, 6.965, 5.305], [2.443, 0.006, 8.323], [8.172, 1.191, 3.836], [5.543, 2.752, 10.1], [3.754, 7.883, 2.615], [9.364, 5.165, 2.13], [9.309, 0.135, 8.309], [2.493, 8.827, 0.31], [9.949, 3.931, 7.835], [4.509, 8.637, 9.387], [7.062, 1.666, 1.544], [4.41, 3.199, 4.737], [3.538, 5.227, 2.765], [7.406, 5.058, 3.873], [2.89, 6.747, 5.297], [3.332, 4.045, 10.681], [2.34, 2.434, 2.82], [6.637, 9.558, 8.286], [0.449, 3.462, 4.359], [1.17, 5.339, 1.259], [9.314, 2.231, 5.942], [10.014, 8.919, 5.099], [2.984, 1.054, 0.104], [6.651, 2.176, 5.841], [9.54, 9.122, 2.533], [9.018, 10.259, 0.327], [4.921, 4.572, 8.414], [2.353, 7.375, 8.473], [5.56, 6.74, 4.539], [0.253, 0.944, 3.361], [3.19, 2.486, 8.677], [8.686, 2.483, 9.738], [1.675, 10.038, 5.242], [7.935, 10.612, 6.029], [6.213, 6.889, 8.539], [7.632, 4.728, 8.838], [6.882, 9.95, 2.437], [1.356, 1.863, 6.512], [7.687, 7.062, 2.054], [1.424, 8.925, 2.672], [1.555, 4.654, 6.758], [3.464, 10.47, 2.285], [0.726, 1.411, 9.66], [0.004, 3.015, 1.7], [6.951, 8.421, 10.592], [0.11, 6.856, 6.301], [9.913, 4.643, 10.359], [6.841, 4.546, 1.364], [4.214, 0.932, 5.989], [3.569, 6.569, 0.009], [6.604, 5.283, 6.483], [5.581, 0.976, 3.797], [8.983, 8.285, 7.456], [4.621, 2.66, 1.948]], "Si": [[6.896, 6.047, 5.071], [9.447, 7.731, 6.047], [7.773, 5.433, 2.322], [4.26, 3.49, 9.489], [0.694, 2.485, 3.07], [2.887, 9.024, 1.921], [2.354, 1.275, 9.41], [5.238, 1.879, 5.111], [8.031, 1.36, 5.458], [10.499, 4.577, 1.162], [6.918, 0.808, 2.873], [6.093, 8.372, 9.194], [6.325, 5.35, 8.082], [3.193, 7.856, 9.889], [9.018, 3.994, 9.175]], "Ta": [[1.859, 6.474, 6.801], [2.502, 0.381, 6.476], [0.148, 3.277, 6.27], [7.971, 8.846, 1.438], [9.642, 0.873, 9.901], [0.169, 9.791, 3.696]]}}, "structure_relaxed_by_dft": {"cubic_cell_side_angstrom": 10.722, "positions_angstrom": {"Al": [[3.964, 6.692, 3.819], [8.166, 9.814, 7.546], [3.79, 3.567, 3.155], [3.454, 1.347, 1.696], [2.878, 5.339, 0.961], [6.135, 2.997, 0.958]], "O": [[8.211, 6.992, 5.316], [2.435, 10.702, 8.315], [8.167, 1.158, 3.827], [5.554, 2.769, 10.071], [3.747, 7.891, 2.607], [9.383, 5.167, 2.169], [9.379, 0.133, 8.341], [2.482, 8.806, 0.314], [9.946, 3.905, 7.865], [4.48, 8.636, 9.354], [7.074, 1.647, 1.52], [4.434, 3.242, 4.706], [3.543, 5.235, 2.733], [7.39, 5.069, 3.869], [2.857, 6.769, 5.31], [3.297, 4.0, 10.658], [2.357, 2.457, 2.776], [6.648, 9.545, 8.274], [0.498, 3.456, 4.358], [1.16, 5.347, 1.234], [9.297, 2.316, 5.874], [10.091, 8.853, 5.098], [3.132, 0.995, 0.071], [6.65, 2.181, 5.814], [9.505, 9.253, 2.544], [8.98, 10.227, 0.295], [4.881, 4.597, 8.406], [2.346, 7.34, 8.464], [5.532, 6.732, 4.559], [0.301, 0.946, 3.361], [3.201, 2.437, 8.642], [8.709, 2.449, 9.765], [1.704, 10.127, 5.328], [8.025, 10.663, 6.071], [6.242, 6.881, 8.558], [7.598, 4.676, 8.848], [6.852, 9.931, 2.42], [1.234, 1.899, 6.615], [7.709, 7.076, 2.051], [1.395, 8.857, 2.722], [1.589, 4.635, 6.778], [3.365, 10.481, 2.325], [0.784, 1.348, 9.765], [10.718, 3.009, 1.699], [6.867, 8.469, 10.616], [0.062, 6.779, 6.345], [9.865, 4.641, 10.38], [6.877, 4.537, 1.356], [4.199, 0.992, 5.973], [3.59, 6.55, 10.709], [6.609, 5.274, 6.487], [5.586, 1.004, 3.768], [9.005, 8.309, 7.454], [4.65, 2.657, 1.931]], "Si": [[6.882, 6.045, 5.078], [9.441, 7.717, 6.059], [7.789, 5.434, 2.325], [4.252, 3.482, 9.469], [0.722, 2.488, 3.053], [2.853, 9.016, 1.924], [2.408, 1.229, 9.433], [5.237, 1.906, 5.078], [8.033, 1.383, 5.44], [10.494, 4.579, 1.164], [6.918, 0.804, 2.85], [6.069, 8.373, 9.177], [6.31, 5.34, 8.084], [3.186, 7.832, 9.889], [8.993, 3.97, 9.195]], "Ta": [[1.839, 6.461, 6.804], [2.488, 0.505, 6.511], [0.122, 3.33, 6.264], [7.938, 8.851, 1.405], [9.678, 0.856, 9.937], [0.146, 9.779, 3.677]]}}, "run_times": ["a learned potential's quench at 7 K/ps in LAMMPS, 4 melts to a run, 4 runs (398 to 401 atoms): 2,603 to 5,820 s each on 4 vCPUs (AMD EPYC, Intel Xeon).", "a learned potential's quench of 6 small cells in LAMMPS (78 atoms): 349 s on 4 vCPUs (AMD EPYC).", "r²SCAN relaxation, 6 runs (78 to 83 atoms): 34 to 67 s each on 16 vCPUs (AMD EPYC, Intel Xeon).", "r²SCAN single point, 6 runs (78 to 83 atoms): 6 to 12 s each on 16 vCPUs (AMD EPYC, Intel Xeon).", "HSE06 single point, 6 runs (78 to 83 atoms): 13 to 35 s each on 16 vCPUs (AMD EPYC, Intel Xeon)."]}